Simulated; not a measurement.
{"series": "Adsorption of BF3 on monoclinic ZrO₂(-111)", "what_changes": "how the surface is ended", "about": "These values are gathered from the members' own records, and the series may have further members that aren't given here. A pair of members is compared in the methods that have both. The methods disagree on it if two put it in opposite orders, each by more than any stated margin, and it's otherwise too close to tell if one is within that margin. Signs are counted likewise. A percentage is null where the mean size is within the margin. Agreement between methods doesn't show that they're right.", "quantities": [{"quantity": "adsorption energy, in eV", "methods_and_checks": ["Plane-wave PAW DFT, with one adsorbate in a periodic slab's cell. A learned potential proposed the poses, r²SCAN+rVV10 relaxed the best, and the other functionals took its lowest structure, which they relaxed again on metals and left as it was elsewhere, so another form may be lower in them. Each value is for the lowest structure found in which the adsorbate stays whole, counted from the clean slab and the free adsorbate, and is negative for binding. A member that reacted in every start, or in effect in its lowest structure, is missing. Reactions weren't searched for and no barrier was calculated, so a member with no remark on a lower product may be only metastable too. Members can also differ in their cell, as each one's coverage shows, and unlike surfaces in their slab's thickness and in how fully they're ended."], "members": [{"member": "bare monoclinic ZrO₂(-111)", "note": "0.8 per nm²; B bonded to the surface's O at 1.41 Å; its class is unchecked against measurements", "r²SCAN+rVV10": -2.48, "rev-vdW-DF2": -2.1, "RPBE-D3": -1.7, "HSE06-D3": -2.37, "ωB97M-V": -2.54}, {"member": "fluorinated monoclinic ZrO₂(-111), with 18.0 F per nm²", "note": "0.8 per nm²; F bonded to the surface's Zr at 2.23 Å, with 1 Zr–F bond of the slab opened; counted from a metastable form of the clean slab; its class is unchecked against measurements", "r²SCAN+rVV10": -0.65, "rev-vdW-DF2": -0.36, "RPBE-D3": -0.03, "HSE06-D3": -0.55, "ωB97M-V": -0.63}, {"member": "hydroxylated monoclinic ZrO₂(-111), with 4.5 bridging OH per nm²", "note": "0.8 per nm²; B bonded to the surface's O at 1.43 Å, hydrogen-bonded, with 1 Zr–O bond of the slab opened; its class is unchecked against measurements", "r²SCAN+rVV10": -2.29, "rev-vdW-DF2": -1.9, "RPBE-D3": -1.52, "HSE06-D3": -2.19, "ωB97M-V": -2.32}], "agreement": {"margin": 0.05, "all methods": {"on_each_member's_sign": {"agree": 2, "disagree": 0, "too_close_to_tell": 1}, "on_each_pair's_order": {"agree": 3, "disagree": 0}}, "rev-vdW-DF2 against r²SCAN+rVV10": {"on_each_member's_sign": {"agree": 3, "disagree": 0}, "on_each_pair's_order": {"agree": 3, "disagree": 0}, "mean_difference": 0.353, "mean_absolute_difference_as_percent_of_the_mean_size": 19.6, "mean_absolute_difference_in_changes_between_members_as_percent_of_their_mean_size": 5.5}, "RPBE-D3 against r²SCAN+rVV10": {"on_each_member's_sign": {"agree": 2, "disagree": 0, "too_close_to_tell": 1}, "on_each_pair's_order": {"agree": 3, "disagree": 0}, "mean_difference": 0.723, "mean_absolute_difference_as_percent_of_the_mean_size": 40.0, "mean_absolute_difference_in_changes_between_members_as_percent_of_their_mean_size": 8.7}, "HSE06-D3 against r²SCAN+rVV10": {"on_each_member's_sign": {"agree": 3, "disagree": 0}, "on_each_pair's_order": {"agree": 3, "disagree": 0}, "mean_difference": 0.103, "mean_absolute_difference_as_percent_of_the_mean_size": 5.7, "mean_absolute_difference_in_changes_between_members_as_percent_of_their_mean_size": 0.5}, "ωB97M-V against r²SCAN+rVV10": {"on_each_member's_sign": {"agree": 3, "disagree": 0}, "on_each_pair's_order": {"agree": 3, "disagree": 0}, "mean_difference": -0.0233, "mean_absolute_difference_as_percent_of_the_mean_size": 2.0, "mean_absolute_difference_in_changes_between_members_as_percent_of_their_mean_size": 4.4}}}]}